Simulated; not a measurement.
{"formula": "Sr2GeTe2S2", "space_group": "P2_1/m", "property": "Seebeck coefficient against doping and temperature", "of": {"carriers": "holes"}, "method": {"name": "Boltzmann equation at a constant relaxation time, on r²SCAN's bands with spin–orbit coupling and without rVV10", "program": "The DFT code and BoltzTraP2 26.3.1", "known_error": "In our tests on 18 doped crystals with gaps under 1 eV in r²SCAN, it missed 76 measured coefficients by 24 μV/K in the median, and nine in ten by under 100. Our checks add no k-points between the lines that a note describes, so a value can occasionally be off by several times what they show, above all where many bands cross near an edge, as in a supercell."}, "notes": ["Each mass is that of one parabolic band with as many holes and the same conductivity or Seebeck coefficient. Those are of the holes alone, and count the undoped crystal's own among them.", "The values without an axis are for grains of all orientations side by side. In so low a symmetry the axes are the conductivity's principal ones, which are found anew at each doping and temperature.", "While one sign of carrier conducts, the coefficient depends on how the relaxation time changes with energy, and not on its length. The second set of values has scattering in proportion to the density of states, which in doped crystals missed measurements by more, nearly always falling short, and sometimes had the wrong sign.", "The highest power factor is sought among the dopings of 10¹⁷ to 10²¹ per cm³ that give the coefficient the carriers' own sign, and leave the Fermi level within 0.5 eV of the gap.", "Doping only moves the Fermi level in the static crystal's bands, which is crude at 10²¹ per cm³. Phonon drag and polarons are left out, and whether the crystal can be so doped or so heated isn't calculated.", "The remaining notes are on the crystal's structure and ground state.", "Without spin–orbit coupling, a narrow gap in r²SCAN+rVV10 of a compound of Sb, Te, Hg or Tl can be too wide as well as too narrow."], "caution": "Some of these results are doubtful; see the notes after them.", "values": {"net_doping_per_cm3": [1e+18, 1e+19, 1e+20, 1e+21], "seebeck_coefficient_microvolt_per_K": {"300 K": [408, 218, 78, 22], "600 K": [490, 314, 142, 43], "900 K": [7, 343, 192, 65]}, "seebeck_coefficient_with_scattering_by_density_of_states_microvolt_per_K": {"300 K": [350, 163, 35, -17], "600 K": [425, 247, 79, -17], "900 K": [-11, 271, 118, -8]}, "seebeck_coefficient_by_axis_microvolt_per_K": {"best conducting": {"300 K": [408, 218, 76, 25], "600 K": [503, 313, 140, 49], "900 K": [-300, 367, 192, 70]}, "second": {"300 K": [403, 214, 78, 30], "600 K": [451, 314, 147, 53], "900 K": [350, 284, 201, 81]}, "third": {"300 K": [412, 222, 80, -4], "600 K": [503, 316, 141, 0], "900 K": [241, 355, 181, 15]}}, "conductivity_over_relaxation_time_1e18_per_ohm_m_s": {"300 K": [0.055, 0.54, 4.4, 23], "600 K": [0.047, 0.46, 4.0, 21], "900 K": [0.13, 0.4, 3.5, 20]}, "conductivity_over_relaxation_time_by_axis_1e18_per_ohm_m_s": {"best conducting": {"300 K": [0.094, 0.92, 7.5, 38], "600 K": [0.08, 0.78, 6.8, 36], "900 K": [0.2, 0.66, 5.9, 34]}, "second": {"300 K": [0.041, 0.39, 3.1, 19], "600 K": [0.035, 0.33, 2.9, 18], "900 K": [0.14, 0.31, 2.6, 17]}, "third": {"300 K": [0.031, 0.3, 2.6, 11], "600 K": [0.027, 0.27, 2.4, 9.9], "900 K": [0.056, 0.23, 2.0, 8.6]}}, "undoped_seebeck_coefficient_microvolt_per_K": {"300 K": -246, "600 K": -183, "900 K": -166}, "undoped_seebeck_coefficient_with_scattering_by_density_of_states_microvolt_per_K": {"300 K": -174, "600 K": -168, "900 K": -156}, "undoped_seebeck_coefficient_by_axis_microvolt_per_K": {"best conducting": {"300 K": -817, "600 K": -505, "900 K": -400}, "second": {"300 K": 644, "600 K": 346, "900 K": 244}, "third": {"300 K": 278, "600 K": 141, "900 K": 94}}, "undoped_conductivity_over_relaxation_time_1e18_per_ohm_m_s": {"300 K": 1.1e-05, "600 K": 0.011, "900 K": 0.14}, "undoped_conductivity_over_relaxation_time_by_axis_1e18_per_ohm_m_s": {"best conducting": {"300 K": 1.8e-05, "600 K": 0.019, "900 K": 0.26}, "second": {"300 K": 9.5e-06, "600 K": 0.0093, "900 K": 0.12}, "third": {"300 K": 3.9e-06, "600 K": 0.0039, "900 K": 0.049}}, "undoped_carriers_of_each_sign_per_cm3": {"300 K": 77000000000000.0, "600 K": 8.7e+16, "900 K": 1.3e+18}, "fermi_level_below_the_valence_band_top_eV": {"300 K": [-0.06, 0.01, 0.13, 0.42], "600 K": [-0.18, -0.05, 0.1, 0.4], "900 K": [-0.28, -0.14, 0.06, 0.38]}, "conductivity_mass_in_electron_masses": {"300 K": [0.51, 0.52, 0.64, 1.2], "600 K": [0.61, 0.62, 0.7, 1.3], "900 K": [0.73, 0.73, 0.81, 1.4]}, "seebeck_mass_in_electron_masses": {"300 K": [0.51, 0.52, 0.58, 0.72], "600 K": [0.56, 0.57, 0.61, 0.71], "900 K": [null, 0.62, 0.64, 0.75]}, "highest_power_factor_over_relaxation_time_1e10_W_per_m_K2_s": {"300 K": 3.0, "600 K": 8.1, "900 K": 14}, "doping_at_that_power_factor_per_cm3": {"300 K": 3e+19, "600 K": 1e+20, "900 K": 2e+20}, "seebeck_coefficient_at_that_power_factor_microvolt_per_K": {"300 K": 137, "600 K": 140, "900 K": 148}, "gap_of_these_bands_eV": 0.61}, "structure": {"cell": {"a": 7.213, "b": 6.843, "c": 8.517, "beta": 106.97}, "sites": [["Sr", "2e", 0.2187, 0.25, 0.0581], ["Sr", "2e", 0.19, 0.25, 0.5451], ["Ge", "2e", 0.7713, 0.25, 0.1885], ["Te", "2e", 0.6071, 0.25, 0.417], ["Te", "2e", 0.5932, 0.25, 0.882], ["S", "4f", 0.0176, 0.5025, 0.7599]], "relaxed_in": "r²SCAN+rVV10", "starting_structure": "a guess, made by putting other elements into a known structure and scaling its cell"}, "ground_state": {"method": "r²SCAN+rVV10", "program": "dft", "energy_above_hull_meV_per_atom": 17, "magnetic_order": "none"}, "notes_on_the_results": {"notes": ["The undoped crystal's own electrons and holes change the coefficient by 10 μV/K or more up to 10¹⁸ per cm³ at 600 K and up to 10¹⁹ at 900 K, and the second set's often at heavier doping and lower temperature too. Those values hang on the gap, and on giving electrons and holes the same relaxation time. r²SCAN usually makes a gap too narrow. HSE06 gives these bands a gap of 0.99 eV.", "The bands have a gap of 0.61 eV, against a gap of 0.68 eV without spin–orbit coupling.", "Within 0.3 eV of their top, the valence bands have maxima at Γ (one valley).", "The sums count the calculated bands' states within 1.2 eV of the band edges, with BoltzTraP2's limit on the Fermi function's argument (fd._FD_XMAX) set to 60. For the second set, our script finds the mean squared velocity at each energy in bins of 0.005 meV, on up to eight randomly shifted k-meshes.", "BoltzTraP2 interpolated the bands from 2,016 k-points that symmetry leaves distinct, and misses further points near the edges by about 1 meV. The crystal's lattice planes lie up to 8.1 Å apart, so each k-point near a band edge was put on a line of 12 across the zone, at right angles to those planes. As a check, the sums were repeated with lines of half as many, and with a Fourier series that is smoother from one line to the next, each time with other random shifts. That changes the given tables of Seebeck coefficients and conductivities by 5% or less, with a coefficient's size taken as at least 86 μV/K and at most 500. A Seebeck mass is also null where the coefficient is under 10 μV/K in size.", "The undoped values hang on the gap, and the coefficient above all on the assumption that electrons and holes have the same relaxation time. At 300 and 600 K they hold only for a perfect crystal, since a real one's defects can outnumber so few carriers."]}, "run_times": {"this_property": ["r²SCAN single point, 2 runs (14 atoms): 15 s (24 k-points) and 28 s (96 k-points) on 4 vCPUs (AMD EPYC).", "r²SCAN single point with band energies, 2 runs (14 atoms, 60 k-points): 9 s (bands at 35 k-points) and 29 s (bands at 130 k-points) on 16 vCPUs (AMD EPYC).", "r²SCAN+SOC single point with band energies, 4 runs (14 atoms, 48 k-points): from 47 s (bands at 129 k-points) to 1.8 min (bands at 118 k-points) on 16 vCPUs, summing to 4.5 min.", "r²SCAN+SOC single point with band energies, 7 runs (14 atoms, 48 k-points): from 3.9 min to 8.3 min (both of those: bands at 226 k-points) on 16 vCPUs (Intel Xeon), summing to 39 min.", "BoltzTraP2, band interpolation and Boltzmann transport, 3 runs (14 atoms, 6 bands): from 20 s to 58 s (both of those: 2,016 irreducible k-points) on 4 vCPUs (AMD EPYC), summing to 1.9 min.", "BoltzTraP2, band interpolation and search for valleys (14 atoms, 6 bands, 442 irreducible k-points): 8 s on 4 vCPUs (Intel Xeon).", "Together these used 12 vCPU-hours."]}}